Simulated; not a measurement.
{"formula": "Cs3MoS3", "space_group": "C2/m", "property": "Bader charges", "method": {"name": "r²SCAN+rVV10, with Bader's analysis of the density", "program": "our DFT code", "known_error": "In our tests on over 100 crystals, our DFT code's and VASP's mean charges of an element differed by 0.01 e in the median, and by about 0.3 e at most, in perchlorates, where our DFT code's match a calculation with all the electrons."}, "notes": ["A Bader charge is not an oxidation state: in a salt it's usually smaller, and in an alloy it also counts how the atoms share the space.", "Our own script averages the atoms' charges, and gives any maximum of the density on a bond between two like atoms of a non-metal or metalloid to those atoms.", "The remaining notes are on the crystal's structure and ground state.", "The gap in r²SCAN+rVV10 is typically 20 to 30% too narrow, by our tests."], "structure": {"cell": {"a": 9.429, "b": 13.556, "c": 8.555, "beta": 117.02}, "sites": [["Cs", "4e", 0.25, 0.25, 0], ["Cs", "4h", 0, 0.1677, 0.5], ["Cs", "4i", 0.2684, 0, 0.3163], ["Mo", "4i", 0.3976, 0, 0.8605], ["S", "4i", 0.1576, 0, 0.8725], ["S", "8j", 0.0854, 0.3603, 0.2843]], "relaxed_in": "r²SCAN+rVV10", "starting_structure": "a guess, made by putting other elements into another crystal's structure, and relaxing or resizing it with learned potentials"}, "values": {"mean_charges_e": {"Cs": 0.79, "Mo": 1.07, "S": -1.15}, "mean_basin_volumes_Å3": {"Cs": 38.3, "Mo": 17.3, "S": 36.1}}, "ground_state": {"method": "r²SCAN+rVV10", "program": "our DFT code", "energy_above_hull_meV_per_atom": 0, "magnetic_order": "none"}, "run_times": {"this_property": ["Our DFT code, r²SCAN+rVV10 single point with Bader charges (14 atoms, 84 k-points): 8 s on 16 vCPUs (AMD EPYC)."]}}